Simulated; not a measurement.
{"title": "Sb (adatom) + P (top layer) → Sb (top layer) + P (adatom), on InP(110)", "sort": "incorporation of an adatom", "process": "epitaxy on InP from the vapour, or its doping, pretreatment or contamination", "equation": "Sb (adatom) + P (top layer) → Sb (top layer) + P (adatom)", "surface": "InP(110): unreconstructed, and the face of cleavage rather than the usual one of growth. It is clean.", "series": [{"series": "incorporation of an adatom, as the dopant changes (its sublattice: anion sites; crystal: InP; face: (110); cover: none)", "what_changes": "the dopant", "here": "Sb"}, {"series": "incorporation of an adatom, as the crystal changes (dopant: Sb; its sublattice: anion sites; face: (110); cover: none)", "what_changes": "the crystal", "here": "InP"}], "method": {"slab": "The slab has 5 atomic layers, and was built at the bulk's r²SCAN+rVV10 lattice constants. Its lowest layer is held, as is the underside's ending of H. The top's reconstruction and cover were chosen, and weren't tested against others. For this record DFT relaxed all but the 24 held atoms of the slab's 73 (In₃₀SbP₃₀H₁₂), in a periodic cell of 12.49 by 11.77 Å at 90° (1.47 nm²) that is 25 Å high. Any DFT that went into making the slab beforehand, as for its lattice constants, was done in our DFT code, another plane-wave PAW code.", "dft": "Plane-wave PAW DFT in VASP 6.6.1, with a cutoff of 500 eV, a 2×2 mesh of k-points shifted from Γ by 0.5 and 0.5 of a step, Gaussian smearing of 0.02 eV and a dipole correction. The PAW datasets are VASP's H_GW, In_d, P_h and Sb_GW, whose projectors are applied in real space on slabs. Structures were converged on r²SCAN+rVV10's own forces, to 0.03 eV/Å unless a doubt says otherwise, by our optimiser, in which a learned potential only chooses the next point. Each energy is then a single point from a fresh start, with its total moment held at a whole number. Where a closed shell on a slab had orbitals that polarise easily, or a narrow gap, a start with opposed moments was tried too, and a triplet if that won, if the gap was narrow or, in r²SCAN+rVV10, if one atom had filled and empty levels close together. A molecule with a small gap was tried at other total moments. Other methods began from r²SCAN+rVV10's moments, and on a slab kept an open shell's total. The lowest state is given, and that search can miss a lower one. The values in HSE06-D3(BJ), rev-vdW-DF2 and RPBE are such single points on r²SCAN+rVV10's structures, and not those methods' own minima or saddles. RPBE has no dispersion term, so can put a state that dispersion binds, as it does a large adsorbed molecule, far too high. Short launches in RPBE start each run, seed its spins, and print the charges of r²SCAN+rVV10's orbitals, which they then hold still. Their energies and forces, of which VASP can warn, aren't used.", "search": "Where a state's sites or forms were searched, that was done with the potential PET-MAD (PET-MAD-S 1.6, learned from r²SCAN without spin), with D3(BJ) added. DFT relaxed the lowest few, and its lowest is given, passing over any that were seen to have split or swapped atoms. A lower form may exist."}, "known_errors": ["This sort of energy hasn't been checked against measurements. These checks, and any counts of repeated searches, are from calculations in our DFT code, another code. On our DFT code's structures for 81 cases, VASP's barriers and energies differed from that code's by a mean 0.016 eV in r²SCAN+rVV10 (1.4% of their mean size), by 0.009 eV or less in HSE06-D3(BJ) and RPBE (under 1%), and by 0.031 eV in rev-vdW-DF2 (3%). In the 38 quickest of 64 cases that were repeated whole, r²SCAN+rVV10's values differed by a median 0.013 eV (1%). But three of those searches ended with another path or site, and had values up to fourfold, or 1.5 eV, apart.", "In our DFT code, a finer k-mesh moved barriers and reaction energies by under 0.01 eV on average (under 1%), and by 0.17 eV at most.", "Energies are electronic ones, extrapolated to no smearing, with no zero-point, thermal or entropy terms and no spin–orbit coupling. They hold for this slab and coverage, and the slab's size wasn't varied for this case."], "doubts": ["Some of these results are doubtful; see the notes after them."], "values": [{"quantity": "incorporation energy", "definition": "The change in energy as an adatom of Sb and one P atom of the top layer swap roles, which is negative where that is favoured. Each adatom is in the lowest place that was found near the site, other than those in which it enters the lattice, which can be lower. No path between the two was calculated.", "eV": {"r²SCAN+rVV10": 0.34, "HSE06-D3(BJ)": 0.32, "rev-vdW-DF2": 0.33, "RPBE": 0.36}, "agreement": "The slab's 3 methods with dispersion agree on the sign, and span 0.02 eV, or 6% of r²SCAN+rVV10's value. RPBE, without dispersion, has the same sign as r²SCAN+rVV10."}], "notes": ["HSE06-D3(BJ)'s exact exchange is on VASP's coarser grid (PRECFOCK = Fast). "], "states": {"about": "All of these are r²SCAN+rVV10's, unless a key names another method. An atom's number is its place in the cell, and a bonded neighbour is any atom within about 1.3 times the sum of the covalent radii, which at a saddle can be a mere contact. An atom's moment is that within its Voronoi cell. A slab's gap and edges are those of the whole thin slab at its k-points, surface states and underside included, so they aren't the material's own. Those points omit Γ, so they can overstate even the slab's gap, and serve only to compare states. The dipole is the whole cell's, and is positive where its positive end is on top. Bader's charges are from VASP's smooth valence density, in basins that critic2 found, and in tests lay up to 0.23 e from those of our DFT code (about 6% of Si's, and 10% of H's). ", "each": [{"state": "Sb as an adatom", "formula": "In₃₀SbP₃₀H₁₂", "forms_relaxed_by_dft": 5, "bonded_neighbours_Å": {"Sb73": "P4 2.60, In1 3.09, In2 3.10", "P4": "In8 2.58, In7 2.58, In16 2.62, Sb73 2.60"}, "bader_charges_e": {"Sb73": 0.03, "P4": -0.87}, "moments_muB": {"cell": 1.0, "Sb73": 0.65, "P10": 0.14}, "gap_eV": {"r²SCAN+rVV10": 0.91, "HSE06-D3(BJ)": 1.28}, "band_edges_from_the_vacuum_eV": {"r²SCAN+rVV10": {"highest_filled": -5.31, "lowest_empty": -4.41}, "HSE06-D3(BJ)": {"highest_filled": -5.49, "lowest_empty": -4.22}}, "dipole_e_Å": 0.04, "positions_Å": "In1 0.11 -0.17 15.60; In2 4.06 -0.18 15.60; P4 2.08 4.04 15.76; In7 -0.13 5.31 15.33; In8 4.28 5.31 15.33; In16 2.08 2.78 13.46; Sb73 2.08 1.76 17.00"}, {"state": "Sb in the top layer, and the P atom that it displaced as an adatom nearby", "formula": "In₃₀SbP₃₀H₁₂", "forms_relaxed_by_dft": 8, "bonded_neighbours_Å": {"P73": "P11 2.18, In8 2.73", "Sb4": "In7 2.76, In16 2.87, In8 2.88"}, "bader_charges_e": {"P73": -0.27, "Sb4": -0.36}, "moments_muB": {"cell": 1.0, "P73": 0.73}, "gap_eV": {"r²SCAN+rVV10": 0.97, "HSE06-D3(BJ)": 1.39}, "band_edges_from_the_vacuum_eV": {"r²SCAN+rVV10": {"highest_filled": -5.39, "lowest_empty": -4.42}, "HSE06-D3(BJ)": {"highest_filled": -5.56, "lowest_empty": -4.17}}, "dipole_e_Å": -0.04, "positions_Å": "Sb4 2.30 4.38 16.42; In7 -0.04 5.51 15.47; In8 4.52 6.08 15.73; P11 6.16 9.86 15.74; In16 2.14 2.96 13.93; P73 6.23 7.94 16.75"}]}, "notes_on_the_results": {"doubts": ["As DFT relaxed the state “Sb in the top layer, and the P atom that it displaced as an adatom nearby”, In9–P73 parted."]}, "run_times": ["relaxations with the learned potential PET-MAD and D3(BJ), 2 runs (73 atoms): 59 to 98 s each on 8 vCPUs (Intel Xeon).", "r²SCAN+rVV10 relaxation in VASP, with the learned potential PET-MAD choosing the steps, 13 runs (73 atoms): 1,071 to 5,808 s each on 32 vCPUs (AMD EPYC, Intel Xeon).", "r²SCAN+rVV10 single point in VASP, after a rough start in RPBE, 13 runs (73 atoms): 1,453 to 2,813 s each on 32 vCPUs (AMD EPYC, Intel Xeon).", "rev-vdW-DF2 single point in VASP, after a rough start in RPBE, 2 runs (73 atoms): 804 to 971 s each on 32 vCPUs (AMD EPYC).", "RPBE single point in VASP, after a rough start in RPBE, 2 runs (73 atoms): 499 to 534 s each on 32 vCPUs (AMD EPYC, Intel Xeon).", "HSE06-D3(BJ) single point in VASP, after a rough start in RPBE, 2 runs (73 atoms): 4,200 to 4,491 s each on 32 vCPUs (AMD EPYC)."]}